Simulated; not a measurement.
{"formula": "Fr2AgCmBr6", "space_group": "Fm-3m", "property": "Bader charges", "method": {"name": "r²SCAN+rVV10, with Bader's analysis of the density", "program": "our DFT code", "known_error": "In our tests on over 100 crystals, our DFT code's and VASP's mean charges of an element differed by 0.01 e in the median, and by about 0.3 e at most, in perchlorates, where our DFT code's match a calculation with all the electrons."}, "notes": ["A Bader charge is not an oxidation state: in a salt it's usually smaller, and in an alloy it also counts how the atoms share the space.", "Our own script averages the atoms' charges, and gives any maximum of the density on a bond between two like atoms of a non-metal or metalloid to those atoms.", "The values leave out spin–orbit coupling.", "The remaining notes are on the crystal's structure and ground state.", "Nearly all the compounds of Cm and Fr from which the hull is built are copies of like elements' compounds, so a missing competing phase is likelier than usual.", "The gap of a halide in r²SCAN+rVV10 is typically 25 to 35% too narrow, by our tests.", "With spin–orbit coupling a gap in r²SCAN+rVV10 is usually too narrow, so it needn't be nearer the real one than the gap without.", "r²SCAN+rVV10 can choose the wrong magnetic order, or give one to a crystal that really has none."], "caution": "The crystal's structure or ground state is in some doubt; see the notes after the results.", "values": {"mean_charges_e": {"Fr": 0.87, "Ag": 0.56, "Cm": 1.9, "Br": -0.7}, "mean_basin_volumes_Å3": {"Fr": 44.7, "Ag": 19.2, "Cm": 19.7, "Br": 38.6}}, "structure": {"cell": {"a": 11.294}, "sites": [["Fr", "8c", 0.25, 0.25, 0.25], ["Ag", "4a", 0, 0, 0], ["Cm", "4b", 0.5, 0.5, 0.5], ["Br", "24e", 0.2494, 0, 0]], "relaxed_in": "r²SCAN+rVV10", "starting_structure": "a guess, made by putting other elements into another crystal's structure, with its cell estimated from like compounds, by learned potentials and a fit to DFT's volumes"}, "ground_state": {"method": "r²SCAN+rVV10", "program": "our DFT code", "energy_above_hull_meV_per_atom": 0, "magnetic_order": "antiferromagnetic", "kind_of_order_is_decided_in_this_method": false}, "notes_on_the_results": {"notes": ["The remaining notes are on the crystal's structure and ground state.", "The magnetic order is undecided, since the lowest states are too close to rank with confidence. The spins lie 8.0 Å or more apart and hardly couple, so they would be paramagnetic at all but the lowest temperatures."]}, "run_times": {"this_property": ["Our DFT code, r²SCAN+rVV10 single point with Bader charges (20 atoms, 64 k-points, spin-polarised): 48 s on 16 vCPUs (Intel Xeon)."]}}